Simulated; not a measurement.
{"material": "Im-3m Fe(110) on P-3m1 Ge₂Sb₂Te₅(0001)", "family": "metals on semiconductors and insulators", "design": {"substrate": "Ge2Sb2Te5", "film": "Fe", "fit": 1}, "method": "One abrupt interface between two stoichiometric slabs in vacuum, at 0 K, with the film strained to the substrate. Indices are on the axes of each space group's standard setting. Each crystal was relaxed beforehand in r²SCAN+rVV10 in VASP. The learned potential PET-MAD ranked its faces and endings, and with D3 chose the arrangement, and but for magnetic metals and some other magnets set the film's thinning and inner displacements and each slab's far face, which DFT holds as they are. r²SCAN+rVV10 in our DFT code (PAW, 480 eV, dipole correction) relaxed up to 6 Å on each side of the interface, and the same atoms of each slab alone, for up to three pairs of endings. The values are those of the pair with the highest work of separation less the cost of its two cuts, which is the potential's less what the bare slabs gain in DFT. Band edges are those of the unstrained bulk crystals in HSE06, plus any spin–orbit shift from r²SCAN in VASP, lined up by the atoms' potentials in each slab's middle, and followed to the interface along any field there.", "check_against_measurements": {"summary": "The barriers were compared with published measurements on 249 pairs, whatever face was measured and with a pair's two barriers related by its measured gap, and were 0.45 eV off for electrons and 0.53 for holes (root mean square), with the largest misses on wide gaps. Their differences between two substrates under one metal beat predicting none, though for electrons only narrowly without the gaps of over 5 eV, but those between two metals on one substrate didn't: they were 0.44 eV off against 0.38, though 70% of those measured at 0.2 eV or more had the right sign. The works were compared with those of 62 pairs, mostly from liquid drops on ceramics or glass and then raised by 28% (the median by which the solid metals' calculated surface energies exceed their liquids' measured surface tensions), and were 0.76 J/m² too high on average, most of all on nitrides, SiC and diamond, and their differences were worse than predicting none (1.04 against 0.54 J/m²). The dipole is unchecked. Where two metals' barriers were calculated to differ by 0.65 eV or more, the measured difference was typically a third of that, so a ranking of metals is the calculation's, and may not hold in real contacts. The 25 electron barriers that were calculated at 0.6 eV or less, with 1.5 eV or more for holes, were 0.5 eV too low on average. About a fifth of the library was added after this comparison: most of its magnets, ordered alloys and semimetals, every crystal of over 24 atoms, and those with Pr, Nd or a noble gas. Eleven electron barriers with those metals, seven of them Cr's, were then 0.77 eV off, or 0.43 without Cr on BN, which was 2.2 eV too low. Three more were stopped unfinished.", "properties": {"electron barrier": {"bar": "missed, with an error in a change of substrate of 0.63 eV, against a bar of 0.40 and 1.31 for predicting no change", "least_change_taken_as_resolved": "0.65 eV"}, "hole barrier": {"bar": "missed, with an error in a change of substrate of 0.80 eV, against a bar of 0.40 and 1.71 for predicting no change", "least_change_taken_as_resolved": "0.8 eV"}}, "failed": {"a barrier's change between two metals on one substrate": "an error of 0.44 eV, against a bar of 0.40 and 0.38 for predicting no change", "work of separation": "an error in a change of 1.04 J/m², against a bar of 0.45 and 0.54 for predicting no change"}}, "known_limit": "Against measurements of liquid metals on crystals with a gap, this method's works of separation did worse than predicting no change. They are those of ideal, clean faces, and can be many times the measured ones, above all on diamond, SiC and nitrides.", "warnings": ["Spin–orbit coupling may close or invert Ge₂Sb₂Te₅'s gap, which these edges don't allow for, so they may be out by a few tenths of an eV.", "Ge₂Sb₂Te₅ is a small ordered cell, which stands for a crystal whose mixed atoms are usually disordered. Its gap and band edges may differ from a random one's by a few tenths of an eV.", "Nothing tests how far the two crystals would react in time, or whether this interface could be grown. Other faces, endings or oxygen contents can give very different values."], "caution": "Some of these results are doubtful; see the notes after them.", "substrate": {"formula": "Ge2Sb2Te5", "space_group": "P-3m1", "lattice_lengths_A": [4.243, 4.243, 17.33], "face": "(0001)", "cells_in_the_ending": 1, "outer_planes_before_relaxing": "Te, Sb at 1.7 Å", "on_the_relaxed_bare_face": "each element's outermost atom lies at a depth of 0.0 Å for Te, 1.7 Å for Sb and 5.4 Å for Ge", "hse06_gap_eV": 0.33, "r2scan_rvv10_gap_without_spin_orbit_coupling_eV": 0.37, "spin_orbit_coupling_included": true, "bare_ionisation_energy_eV": 4.69, "bare_electron_affinity_eV": 4.36}, "film": {"formula": "Fe", "space_group": "Im-3m", "lattice_lengths_A": [2.855, 2.855, 2.855], "face": "(110)", "cells_in_the_ending": 1, "outer_planes_before_relaxing": "Fe, Fe at 2.0 Å", "note": "The lattice lengths are the unstrained crystal's, and the bare levels the strained film's.", "bare_work_function_eV": 5.07}, "fit": "11 cells of Fe(110) on 4 of Ge₂Sb₂Te₅(0001), with [1-15] along [1-100], in 62.4 Å² and 138 atoms; the film is strained by +2.4% and −4.0% in the plane and +0.8% along its normal", "values": {"electron_barrier_eV": -0.09, "hole_barrier_eV": 0.42, "work_of_separation_J_per_m2": 1.52, "shortest_distance_across_A": 2.51, "interface_dipole_eV": 0.79}, "standard_errors": {"electron_barrier_eV": 0.2, "hole_barrier_eV": 0.2, "interface_dipole_eV": 0.2}, "definitions": {"electron_barrier_eV": "The substrate's conduction edge less the Fermi level.", "hole_barrier_eV": "The Fermi level less the substrate's valence edge.", "work_of_separation_J_per_m2": "The energy to part the interface into two relaxed slabs, with the film still strained.", "shortest_distance_across_A": "The shortest distance between an atom of the substrate and one of the film.", "interface_dipole_eV": "How far joining raises the film's levels against the substrate's, from where a common vacuum level puts them.", "standard_errors": "Rough allowances for tied endings, a field in a slab, charge in r²SCAN's bands or a semimetal's gap on the k-mesh. They aren't statistical, and leave out the method's own error."}, "search": ["the learned potential PET-MAD, with D3's dispersion, relaxed 32 placings, and has a work of separation of 1.99 J/m² for this one", "Ge₂Sb₂Te₅ ends, before relaxing and in one cell of its face, in Te, Sb at 1.7 Å", "the potential has no spin, and was given Cr in place of Fe", "in the search, ferromagnetic Fe kept its bulk's structure throughout"], "other_endings": [], "bonding": "shortest distance across 2.51 Å (Fe–Te, the film's atom first); contacts within 1.17 times their covalent radii and 0.7 Å of both atoms' shortest: Fe–Te 17.6 per nm² at 2.51–3.10 Å", "structure": {"cell_A": [[0.0, 7.35, 0.0], [-8.487, 0.0, 0.0], [0.0, 0.0, 57.6]], "symbols": "Te Sb Te Ge Te Ge Te Sb Te Te Sb Te Ge Te Ge Te Sb Te Te Sb Te Ge Te Ge Te Sb Te Te Sb Te Ge Te Ge Te Sb Te Te Sb Te Ge Te Ge Te Sb Te Te Sb Te Ge Te Ge Te Sb Te Te Sb Te Ge Te Ge Te Sb Te Te Sb Te Ge Te Ge Te Sb Te Fe Fe Fe Fe Fe Fe Fe Fe Fe Fe Fe Fe Fe Fe Fe Fe Fe Fe Fe Fe Fe Fe Fe Fe Fe Fe Fe Fe Fe Fe Fe Fe Fe Fe Fe Fe Fe Fe Fe Fe Fe Fe Fe Fe Fe Fe Fe Fe Fe Fe Fe Fe Fe Fe Fe Fe Fe Fe Fe Fe Fe Fe Fe Fe Fe Fe", "substrate_atoms": 72, "positions_from_the_learned_potential_A": [[-2.12, 1.23, 6.75], [-4.24, 0.0, 8.45], [-4.24, 2.45, 10.47], [-2.12, 1.22, 12.13], [-4.24, -0.0, 13.85], [-4.24, 2.45, 15.57], [-2.12, 1.22, 17.23], [-4.24, -0.0, 19.25], [-4.24, 2.45, 20.96], [-2.12, 1.22, 24.07], [-4.24, -0.0, 25.77], [-4.24, 2.45, 27.8], [-2.12, 1.22, 29.46], [-4.24, -0.0, 31.18], [-4.24, 2.45, 32.9], [-2.17, 1.2, 34.59], [-4.24, 7.27, 36.49], [-3.92, 2.17, 38.37], [-4.24, 4.9, 6.75], [-6.36, 3.68, 8.45], [-6.36, 6.13, 10.47], [-4.24, 4.9, 12.13], [-6.36, 3.67, 13.85], [-6.36, 6.12, 15.57], [-4.24, 4.9, 17.23], [-6.36, 3.67, 19.25], [-6.36, 6.12, 20.96], [-4.24, 4.9, 24.07], [-6.36, 3.67, 25.77], [-6.36, 6.12, 27.8], [-4.24, 4.9, 29.46], [-6.36, 3.67, 31.18], [-6.36, 6.12, 32.9], [-4.22, 4.86, 34.56], [-6.26, 3.73, 36.71], [-6.42, 6.44, 38.44], [-6.36, 1.23, 6.75], [-8.48, 0.0, 8.45], [-8.48, 2.45, 10.47], [-6.36, 1.22, 12.13], [0.0, 0.0, 13.85], [0.0, 2.45, 15.57], [-6.36, 1.22, 17.23], [0.0, 0.0, 19.25], [0.0, 2.45, 20.96], [-6.36, 1.22, 24.07], [0.0, 0.0, 25.77], [0.0, 2.45, 27.8], [-6.36, 1.22, 29.46], [0.0, 0.0, 31.18], [0.0, 2.45, 32.9], [-6.46, 1.29, 34.73], [-0.09, 0.03, 36.54], [-0.03, 2.76, 38.47], [-8.48, 4.9, 6.75], [-2.12, 3.68, 8.45], [-2.12, 6.13, 10.47], [0.0, 4.9, 12.13], [-2.12, 3.67, 13.85], [-2.12, 6.12, 15.57], [0.0, 4.9, 17.23], [-2.12, 3.67, 19.25], [-2.12, 6.12, 20.96], [0.0, 4.9, 24.07], [-2.12, 3.67, 25.77], [-2.12, 6.12, 27.8], [0.0, 4.9, 29.46], [-2.12, 3.67, 31.18], [-2.12, 6.12, 32.9], [-8.39, 4.95, 34.74], [-2.14, 3.64, 36.42], [-2.35, 5.92, 38.39], [-4.34, 1.46, 50.85], [-4.73, 2.8, 48.82], [-4.34, 1.46, 46.78], [-4.73, 2.8, 44.75], [-4.34, 1.46, 42.71], [-4.73, 2.8, 40.67], [-5.89, 6.81, 50.85], [-6.27, 0.8, 48.82], [-5.89, 6.81, 46.78], [-6.27, 0.8, 44.75], [-5.89, 6.81, 42.71], [-6.27, 0.8, 40.67], [-2.03, 0.8, 50.85], [-2.41, 2.13, 48.82], [-2.03, 0.8, 46.78], [-2.41, 2.13, 44.75], [-2.03, 0.8, 42.71], [-2.41, 2.13, 40.67], [-3.57, 6.14, 50.85], [-3.96, 0.13, 48.82], [-3.57, 6.14, 46.78], [-3.96, 0.13, 44.75], [-3.57, 6.14, 42.71], [-3.96, 0.13, 40.67], [-5.11, 4.14, 50.85], [-5.5, 5.47, 48.82], [-5.11, 4.14, 46.78], [-5.5, 5.47, 44.75], [-5.11, 4.14, 42.71], [-5.5, 5.47, 40.67], [-8.2, 0.13, 50.85], [-0.1, 1.46, 48.82], [-8.2, 0.13, 46.78], [-0.1, 1.46, 44.75], [-8.2, 0.13, 42.71], [-0.1, 1.46, 40.67], [-1.26, 5.47, 50.85], [-1.64, 6.81, 48.82], [-1.26, 5.47, 46.78], [-1.64, 6.81, 44.75], [-1.26, 5.47, 42.71], [-1.64, 6.81, 40.67], [-2.8, 3.47, 50.85], [-3.19, 4.8, 48.82], [-2.8, 3.47, 46.78], [-3.19, 4.8, 44.75], [-2.8, 3.47, 42.71], [-3.19, 4.8, 40.67], [-7.43, 4.8, 50.85], [-7.81, 6.14, 48.82], [-7.43, 4.8, 46.78], [-7.81, 6.14, 44.75], [-7.43, 4.8, 42.71], [-7.81, 6.14, 40.67], [-0.49, 2.8, 50.85], [-0.87, 4.14, 48.82], [-0.49, 2.8, 46.78], [-0.87, 4.14, 44.75], [-0.49, 2.8, 42.71], [-0.87, 4.14, 40.67], [-6.66, 2.13, 50.85], [-7.04, 3.47, 48.82], [-6.66, 2.13, 46.78], [-7.04, 3.47, 44.75], [-6.66, 2.13, 42.71], [-7.04, 3.47, 40.67]], "relaxed_positions_A": [[-2.12, 1.23, 6.75], [-4.24, 0.0, 8.45], [-4.24, 2.45, 10.47], [-2.12, 1.22, 12.13], [-4.24, 0.0, 13.85], [-4.24, 2.45, 15.57], [-2.12, 1.22, 17.23], [-4.24, 0.0, 19.25], [-4.24, 2.45, 20.96], [-2.12, 1.22, 24.07], [-4.24, 0.0, 25.77], [-4.24, 2.45, 27.8], [-2.12, 1.22, 29.46], [-4.24, 0.0, 31.18], [-4.24, 2.45, 32.9], [-2.1, 1.23, 34.62], [-4.24, 7.36, 36.61], [-4.21, 2.4, 38.4], [-4.24, 4.9, 6.75], [-6.36, 3.68, 8.45], [-6.36, 6.13, 10.47], [-4.24, 4.9, 12.13], [-6.36, 3.67, 13.85], [-6.36, 6.12, 15.57], [-4.24, 4.9, 17.23], [-6.36, 3.67, 19.25], [-6.36, 6.12, 20.96], [-4.24, 4.9, 24.07], [-6.36, 3.67, 25.77], [-6.36, 6.12, 27.8], [-4.24, 4.9, 29.46], [-6.36, 3.67, 31.18], [-6.36, 6.12, 32.9], [-4.24, 4.88, 34.58], [-6.37, 3.72, 36.54], [-6.33, 6.17, 38.43], [-6.36, 1.23, 6.75], [-8.48, 0.0, 8.45], [-8.48, 2.45, 10.47], [-6.36, 1.22, 12.13], [0.0, 0.0, 13.85], [0.0, 2.45, 15.57], [-6.36, 1.22, 17.23], [0.0, 0.0, 19.25], [0.0, 2.45, 20.96], [-6.36, 1.22, 24.07], [0.0, 0.0, 25.77], [0.0, 2.45, 27.8], [-6.36, 1.22, 29.46], [0.0, 0.0, 31.18], [0.0, 2.45, 32.9], [-6.41, 1.25, 34.57], [-0.0, 0.04, 36.51], [-0.02, 2.58, 38.5], [-8.48, 4.9, 6.75], [-2.12, 3.68, 8.45], [-2.12, 6.13, 10.47], [0.0, 4.9, 12.13], [-2.12, 3.67, 13.85], [-2.12, 6.12, 15.57], [0.0, 4.9, 17.23], [-2.12, 3.67, 19.25], [-2.12, 6.12, 20.96], [0.0, 4.9, 24.07], [-2.12, 3.67, 25.77], [-2.12, 6.12, 27.8], [0.0, 4.9, 29.46], [-2.12, 3.67, 31.18], [-2.12, 6.12, 32.9], [-8.47, 4.94, 34.59], [-2.14, 3.69, 36.58], [-2.17, 6.09, 38.44], [-4.33, 1.45, 50.92], [-4.72, 2.79, 48.88], [-4.33, 1.45, 46.85], [-4.72, 2.78, 44.8], [-4.33, 1.43, 42.74], [-4.73, 2.82, 40.82], [-5.88, 6.8, 50.92], [-6.26, 0.78, 48.88], [-5.88, 6.8, 46.85], [-6.26, 0.78, 44.8], [-5.88, 6.8, 42.75], [-6.26, 0.8, 40.66], [-2.02, 0.78, 50.92], [-2.4, 2.12, 48.88], [-2.02, 0.78, 46.85], [-2.41, 2.12, 44.8], [-2.02, 0.8, 42.76], [-2.4, 2.14, 40.65], [-3.56, 6.13, 50.92], [-3.95, 0.12, 48.88], [-3.56, 6.13, 46.85], [-3.95, 0.11, 44.8], [-3.56, 6.13, 42.74], [-3.93, 0.09, 40.6], [-5.11, 4.12, 50.92], [-5.49, 5.46, 48.88], [-5.11, 4.12, 46.85], [-5.49, 5.46, 44.8], [-5.1, 4.13, 42.79], [-5.49, 5.42, 40.78], [-8.19, 0.12, 50.92], [-0.09, 1.45, 48.88], [-8.19, 0.12, 46.85], [-0.09, 1.45, 44.81], [-8.19, 0.1, 42.78], [-0.1, 1.39, 40.79], [-1.25, 5.46, 50.92], [-1.63, 6.8, 48.88], [-1.25, 5.46, 46.85], [-1.63, 6.8, 44.8], [-1.24, 5.45, 42.77], [-1.62, 6.81, 40.81], [-2.79, 3.46, 50.92], [-3.18, 4.79, 48.88], [-2.79, 3.46, 46.85], [-3.18, 4.79, 44.8], [-2.79, 3.45, 42.74], [-3.19, 4.79, 40.69], [-7.42, 4.79, 50.92], [-7.81, 6.13, 48.88], [-7.42, 4.79, 46.85], [-7.8, 6.12, 44.81], [-7.42, 4.79, 42.74], [-7.81, 6.15, 40.71], [-0.48, 2.79, 50.92], [-0.86, 4.12, 48.88], [-0.48, 2.79, 46.85], [-0.86, 4.12, 44.8], [-0.48, 2.8, 42.76], [-0.87, 4.15, 40.67], [-6.65, 2.12, 50.92], [-7.03, 3.46, 48.88], [-6.65, 2.12, 46.85], [-7.03, 3.46, 44.8], [-6.65, 2.11, 42.75], [-7.04, 3.44, 40.68]], "largest_force_eV_per_A": 0.044}, "notes_on_the_results": {"warnings": ["The Fermi level has reached r²SCAN's own conduction band, whose carriers hold it back, so the barriers are less sure. The edges are read just behind the relaxed atoms.", "A negative barrier's size isn't reliable, since the edges were corrected after the charge had settled, and the k-mesh misses the band's extremum. It means that there is little or no barrier, and that the other is about the gap."]}, "run_times": ["structure search with the learned potential PET-MAD and D3 (138 atoms): 109 s on 16 vCPUs (Intel Xeon).", "r²SCAN+rVV10 potentials and edges of a bulk crystal in our DFT code (9 atoms): 9 s on 16 vCPUs (AMD EPYC).", "HSE06 band edges of a bulk crystal in our DFT code (9 atoms): 17 s on 16 vCPUs (AMD EPYC).", "r²SCAN+rVV10 relaxation of a slab in our DFT code, 3 runs (66 to 138 atoms): 111 to 2,987 s each on 16 vCPUs (AMD EPYC, Intel Xeon).", "r²SCAN+rVV10 single point of a slab in our DFT code (138 atoms): 683 s on 60 vCPUs (AMD EPYC).", "r²SCAN+rVV10 single point of a slab in our DFT code, 2 runs (66 to 72 atoms): 103 to 131 s each on 16 vCPUs (Intel Xeon)."]}